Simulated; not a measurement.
{"series": "Adsorption of the methylsilanes on amorphous SiO₂ with 4.1 Si–CH₃ per nm²", "what_changes": "the number of methyl groups", "about": "These values are gathered from the members' own records, and the series may have further members that aren't given here. A pair of members is compared in the methods that have both. The methods disagree on it if two put it in opposite orders, each by more than any stated margin, and it's otherwise too close to tell if one is within that margin. Signs are counted likewise. A percentage is null where the mean size is within the margin. Agreement between methods doesn't show that they're right.", "quantities": [{"quantity": "adsorption energy, in eV", "methods_and_checks": ["Plane-wave PAW DFT, with one adsorbate in a periodic slab's cell. A learned potential proposed the poses, r²SCAN+rVV10 relaxed the best, and the other functionals took its lowest structure, which they relaxed again on metals and left as it was elsewhere, so another form may be lower in them. Each value is for the lowest structure found in which the adsorbate stays whole, counted from the clean slab and the free adsorbate, and is negative for binding. A member that reacted in every start, or in effect in its lowest structure, is missing. Reactions weren't searched for and no barrier was calculated, so a member with no remark on a lower product may be only metastable too. Members can also differ in their cell, as each one's coverage shows, and unlike surfaces in their slab's thickness and in how fully they're ended."], "members": [{"member": "SiH4", "note": "0.7 per nm²; no bond to the surface, reaching below the outermost atoms; its class is unchecked against measurements", "r²SCAN+rVV10": -0.28, "rev-vdW-DF2": -0.3, "RPBE-D3": -0.31, "HSE06-D3": -0.4, "ωB97M-V": -0.34}, {"member": "SiHMe3", "note": "0.7 per nm²; no bond to the surface, reaching below the outermost atoms; its class is unchecked against measurements", "r²SCAN+rVV10": -0.42, "rev-vdW-DF2": -0.41, "RPBE-D3": -0.46, "HSE06-D3": -0.58, "ωB97M-V": -0.52}, {"member": "SiMe4", "note": "0.7 per nm²; no bond to the surface, reaching below the outermost atoms; its class is unchecked against measurements", "r²SCAN+rVV10": -0.36, "rev-vdW-DF2": -0.35, "RPBE-D3": -0.44, "HSE06-D3": -0.48, "ωB97M-V": -0.42}], "agreement": {"margin": 0.05, "all methods": {"on_each_member's_sign": {"agree": 3, "disagree": 0}, "on_each_pair's_order": {"agree": 1, "disagree": 0, "too_close_to_tell": 2}}, "rev-vdW-DF2 against r²SCAN+rVV10": {"on_each_member's_sign": {"agree": 3, "disagree": 0}, "on_each_pair's_order": {"agree": 2, "disagree": 0, "too_close_to_tell": 1}, "mean_difference": 0.0, "mean_absolute_difference_as_percent_of_the_mean_size": 3.8, "mean_absolute_difference_in_changes_between_members_as_percent_of_their_mean_size": 21.4}, "RPBE-D3 against r²SCAN+rVV10": {"on_each_member's_sign": {"agree": 3, "disagree": 0}, "on_each_pair's_order": {"agree": 2, "disagree": 0, "too_close_to_tell": 1}, "mean_difference": -0.05, "mean_absolute_difference_as_percent_of_the_mean_size": 14.2, "mean_absolute_difference_in_changes_between_members_as_percent_of_their_mean_size": 35.7}, "HSE06-D3 against r²SCAN+rVV10": {"on_each_member's_sign": {"agree": 3, "disagree": 0}, "on_each_pair's_order": {"agree": 3, "disagree": 0}, "mean_difference": -0.133, "mean_absolute_difference_as_percent_of_the_mean_size": 37.7, "mean_absolute_difference_in_changes_between_members_as_percent_of_their_mean_size": 28.6}, "ωB97M-V against r²SCAN+rVV10": {"on_each_member's_sign": {"agree": 3, "disagree": 0}, "on_each_pair's_order": {"agree": 3, "disagree": 0}, "mean_difference": -0.0733, "mean_absolute_difference_as_percent_of_the_mean_size": 20.8, "mean_absolute_difference_in_changes_between_members_as_percent_of_their_mean_size": 28.6}}}]}